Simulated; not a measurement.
{"series": "Ta2Si (CuAl2 type) with any excess held in solution", "what_changes": "the composition", "about": "These values are gathered from the members' own records, and the series may have further members that aren't given here. A pair of members is compared in the methods that have both. The methods disagree on it if two put it in opposite orders, each by more than any stated margin, and it's otherwise too close to tell if one is within that margin. Signs are counted likewise. A percentage is null where the mean size is within the margin. Agreement between methods doesn't show that they're right.", "quantities": [{"quantity": "the activation energy for carrying Si through the bulk, in the direction where it's least, in eV", "methods_and_checks": ["Plane-wave DFT, on the structures of each member's meta-GGA, which began from a learned potential's search. PBEsol and RPBE are single points. An activation energy is the slope of the net transport's Arrhenius plot at 300 °C, with dilute defects in equilibrium, and includes their formation. In a compound a tracer's can be lower. This method missed its lab check. The main method differed from the measured values of 12 energies of vacancies' formation and migration by 12% on average; 5 elements' activation energies of self-diffusion by 3% on average; 5 elements' diffusion coefficients at high temperatures by a factor of 6.9 on average (all too low); 7 tracers' activation energies in compounds by 27% on average (5 too high); and 4 tracers' diffusion coefficients in compounds by a factor of 110 on average (all too low). Those are in Al, Co, Cu, Mo, MoSi2, Ni2Si, Ni3Al, NiAl, TiAl and W, and we found no firm value for Ru, Rh or Ir. Only the compounds' tracers were outside our limits. Compounds were taken as exactly stoichiometric, though a slight excess of one element can move their energies by more than these misses."], "members": [{"member": "0.2 at.% more Ta", "note": "For the Si vacancy: The potential's search left paths untried or unsettled that might be lower in the basal plane. For the Ta antisite with a vacancy: The potential's search left paths untried or unsettled that might be lower in the basal plane.", "r²SCAN": 2.01, "PBEsol": 1.93, "RPBE": 1.76}, {"member": "stoichiometric", "note": "For the Si vacancy: The potential's search left paths untried or unsettled that might be lower in the basal plane.", "r²SCAN": 4.14, "PBEsol": 3.9, "RPBE": 3.71}, {"member": "0.2 at.% more Si", "note": "For the Si antisite with a vacancy: The potential's search left paths untried or unsettled that might be lower.", "r²SCAN": 4.56, "PBEsol": 4.46, "RPBE": 4.26}], "agreement": {"margin": 0.05, "all methods": {"on_each_member's_sign": {"agree": 3, "disagree": 0}, "on_each_pair's_order": {"agree": 3, "disagree": 0}}, "PBEsol against r²SCAN": {"on_each_member's_sign": {"agree": 3, "disagree": 0}, "on_each_pair's_order": {"agree": 3, "disagree": 0}, "mean_difference": -0.14, "mean_absolute_difference_as_percent_of_the_mean_size": 3.9, "mean_absolute_difference_in_changes_between_members_as_percent_of_their_mean_size": 6.3}, "RPBE against r²SCAN": {"on_each_member's_sign": {"agree": 3, "disagree": 0}, "on_each_pair's_order": {"agree": 3, "disagree": 0}, "mean_difference": -0.327, "mean_absolute_difference_as_percent_of_the_mean_size": 9.2, "mean_absolute_difference_in_changes_between_members_as_percent_of_their_mean_size": 7.1}}}, {"quantity": "the activation energy for carrying Ta through the bulk, in the direction where it's least, in eV", "methods_and_checks": ["Plane-wave DFT, on the structures of each member's meta-GGA, which began from a learned potential's search. PBEsol and RPBE are single points. An activation energy is the slope of the net transport's Arrhenius plot at 300 °C, with dilute defects in equilibrium, and includes their formation. In a compound a tracer's can be lower. This method missed its lab check. The main method differed from the measured values of 12 energies of vacancies' formation and migration by 12% on average; 5 elements' activation energies of self-diffusion by 3% on average; 5 elements' diffusion coefficients at high temperatures by a factor of 6.9 on average (all too low); 7 tracers' activation energies in compounds by 27% on average (5 too high); and 4 tracers' diffusion coefficients in compounds by a factor of 110 on average (all too low). Those are in Al, Co, Cu, Mo, MoSi2, Ni2Si, Ni3Al, NiAl, TiAl and W, and we found no firm value for Ru, Rh or Ir. Only the compounds' tracers were outside our limits. Compounds were taken as exactly stoichiometric, though a slight excess of one element can move their energies by more than these misses."], "members": [{"member": "0.2 at.% more Ta", "note": "For the Si vacancy: The potential's search left paths untried or unsettled that might be lower in the basal plane. For the Ta antisite with a vacancy: The potential's search left paths untried or unsettled that might be lower in the basal plane.", "r²SCAN": 2.5, "PBEsol": 2.32, "RPBE": 2.21}, {"member": "stoichiometric", "note": "For the Si vacancy: The potential's search left paths untried or unsettled that might be lower in the basal plane.", "r²SCAN": 5.81, "PBEsol": 5.79, "RPBE": 5.31}, {"member": "0.2 at.% more Si", "note": "For the Si antisite with a vacancy: The potential's search left paths untried or unsettled that might be lower.", "r²SCAN": 4.47, "PBEsol": 4.59, "RPBE": 4.14}], "agreement": {"margin": 0.05, "all methods": {"on_each_member's_sign": {"agree": 3, "disagree": 0}, "on_each_pair's_order": {"agree": 3, "disagree": 0}}, "PBEsol against r²SCAN": {"on_each_member's_sign": {"agree": 3, "disagree": 0}, "on_each_pair's_order": {"agree": 3, "disagree": 0}, "mean_difference": -0.0267, "mean_absolute_difference_as_percent_of_the_mean_size": 2.5, "mean_absolute_difference_in_changes_between_members_as_percent_of_their_mean_size": 9.1}, "RPBE against r²SCAN": {"on_each_member's_sign": {"agree": 3, "disagree": 0}, "on_each_pair's_order": {"agree": 3, "disagree": 0}, "mean_difference": -0.373, "mean_absolute_difference_as_percent_of_the_mean_size": 8.8, "mean_absolute_difference_in_changes_between_members_as_percent_of_their_mean_size": 6.3}}}, {"quantity": "the activation energy for carrying whole formula units through the bulk, in the direction where it's least, in eV", "methods_and_checks": ["Plane-wave DFT, on the structures of each member's meta-GGA, which began from a learned potential's search. PBEsol and RPBE are single points. An activation energy is the slope of the net transport's Arrhenius plot at 300 °C, with dilute defects in equilibrium, and includes their formation. In a compound a tracer's can be lower. This method missed its lab check. The main method differed from the measured values of 12 energies of vacancies' formation and migration by 12% on average; 5 elements' activation energies of self-diffusion by 3% on average; 5 elements' diffusion coefficients at high temperatures by a factor of 6.9 on average (all too low); 7 tracers' activation energies in compounds by 27% on average (5 too high); and 4 tracers' diffusion coefficients in compounds by a factor of 110 on average (all too low). Those are in Al, Co, Cu, Mo, MoSi2, Ni2Si, Ni3Al, NiAl, TiAl and W, and we found no firm value for Ru, Rh or Ir. Only the compounds' tracers were outside our limits. Compounds were taken as exactly stoichiometric, though a slight excess of one element can move their energies by more than these misses."], "members": [{"member": "0.2 at.% more Ta", "note": "For the Si vacancy: The potential's search left paths untried or unsettled that might be lower in the basal plane. For the Ta antisite with a vacancy: The potential's search left paths untried or unsettled that might be lower in the basal plane.", "r²SCAN": 2.5, "PBEsol": 2.32, "RPBE": 2.21}, {"member": "stoichiometric", "note": "For the Si vacancy: The potential's search left paths untried or unsettled that might be lower in the basal plane.", "r²SCAN": 5.83, "PBEsol": 5.83, "RPBE": 5.35}, {"member": "0.2 at.% more Si", "note": "For the Si antisite with a vacancy: The potential's search left paths untried or unsettled that might be lower.", "r²SCAN": 4.49, "PBEsol": 4.59, "RPBE": 4.22}], "agreement": {"margin": 0.05, "all methods": {"on_each_member's_sign": {"agree": 3, "disagree": 0}, "on_each_pair's_order": {"agree": 3, "disagree": 0}}, "PBEsol against r²SCAN": {"on_each_member's_sign": {"agree": 3, "disagree": 0}, "on_each_pair's_order": {"agree": 3, "disagree": 0}, "mean_difference": -0.0267, "mean_absolute_difference_as_percent_of_the_mean_size": 2.2, "mean_absolute_difference_in_changes_between_members_as_percent_of_their_mean_size": 8.4}, "RPBE against r²SCAN": {"on_each_member's_sign": {"agree": 3, "disagree": 0}, "on_each_pair's_order": {"agree": 3, "disagree": 0}, "mean_difference": -0.347, "mean_absolute_difference_as_percent_of_the_mean_size": 8.1, "mean_absolute_difference_in_changes_between_members_as_percent_of_their_mean_size": 6.3}}}]}